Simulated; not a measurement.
{"formula": "LaRhC2", "space_group": "Cc", "property": "plasma frequency and Fermi velocity", "method": {"name": "r²SCAN", "program": "The DFT code and BoltzTraP2 26.3.1", "known_error": "In our tests on 28 metals, its plasma frequencies missed the measured ones by 13% in the median and were mostly too high, most of all in the magnets Fe and FeSn, at 1.7 and 2.6 times the measured."}, "notes": ["BoltzTraP2 interpolated the bands from 1248 irreducible k-points. The sums over the Fermi surface are at 300 K, without spin–orbit coupling. The plasma frequency is Drude's, unscreened. All electrons are taken to have one mean free path λ, which isn't calculated. Correlations that make electrons heavier are left out."], "caution": "Some of these results are doubtful; see the notes after them.", "values": {"plasma_frequency_eV": 0.52, "rms_fermi_velocity_1e5_m_per_s": 1.59, "resistivity_times_mean_free_path_1e-16_ohm_m2": 315, "lowest_plasma_frequency_eV": 0.33, "highest_plasma_frequency_eV": 0.65, "resistivity_times_mean_free_path_along_best_axis_1e-16_ohm_m2": 209, "resistivity_times_mean_free_path_along_worst_axis_1e-16_ohm_m2": 662}, "structure": {"cell": {"a": 5.622, "b": 5.641, "c": 7.835, "beta": 102.23}, "sites": [["La", "4a", 0, 0.0757, 0], ["Rh", "4a", 0.0599, 0.4221, 0.6878], ["C", "4a", 0.3364, 0.177, 0.7747], ["C", "4a", 0.4816, 0.0843, 0.9181]], "relaxed_in": "r²SCAN", "starting_structure": "a guess, made by putting other elements into another crystal's structure, and relaxing or resizing it with learned potentials"}, "ground_state": {"method": "r²SCAN", "program": "dft", "energy_above_hull_meV_per_atom": 0, "magnetic_order": "none"}, "notes_on_the_results": {"notes": ["The plasma frequency is 0.65 eV at 4° from a, 0.53 along b and 0.33 at 4° from the normal to the ab plane, with a root mean square of 0.52. On their own k-mesh, these sums have 0.062 states per eV and atom at the Fermi level.", "The resistivity times λ is 209 × 10⁻¹⁶ Ω m² at 4° from a, 309 along b and 662 at 4° from the normal to the ab plane, with a harmonic mean of 315.", "In this method it has few carriers, whose number rests on a slight overlap of the bands, so these figures are only rough.", "The remaining notes are on the crystal's structure and ground state.", "The ground state's bands, in r²SCAN, touch or overlap only slightly, and that functional can close a real gap."]}, "run_times": {"this_property": ["r²SCAN single point with band energies, 5 runs (8 atoms, 392 k-points): from 10 s (bands at 182 k-points) to 31 s (bands at 1,248 k-points) on 16 vCPUs, summing to 99 s.", "BoltzTraP2, band interpolation and Boltzmann transport, 3 runs (8 atoms, 3 bands): from 2 s (182 irreducible k-points) to 7 s (1,248 irreducible k-points) on 4 vCPUs (AMD EPYC), summing to 12 s.", "Together these used 27 vCPU-minutes."]}}